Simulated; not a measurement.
{"property": "how strain changes a point defect's energies", "host": "bixbyite In2O3", "formula": "In2O3", "defect": "Mo on a site of In paired with Zn on a site of In", "symbol": "Mo_In–Zn_In", "method": "Plane-wave PAW DFT, in a supercell of 160 sites with one k-point away from Γ, Gaussian smearing of 0.01 eV and no symmetry, at 0 K and without vibrations, dispersion or spin–orbit coupling. Each charge starts from its own lowest site, structure and spin, which a search of many sites, rebonded shapes and random moves had found in r²SCAN and HSE06, without strain and with an older build. HSE06 relaxed the atoms to 0.005 eV/Å without strain, and to 0.01 at each strain of the series. DD-r²SCAN and r²SCAN each moved the atoms again, without strain. Each method has its own lattice and elastic constants, and its cutoff's middle is 510 eV in HSE06, 570 eV in DD-r²SCAN and 570 eV in r²SCAN. DD-r²SCAN is a dielectric-dependent global hybrid on r²SCAN, whose 23.2% of exact exchange is the inverse of r²SCAN's optical permittivity. Each relaxed cell was searched for lower electronic states, with an open shell's net spin held. A strained one starts from the unstrained structure and magnetic order, so another form may come lower under strain. Dipoles come from the stress less the perfect supercell's, averaged over the defect's own symmetry. Charged formation energies have Kumagai and Oba's correction, with r²SCAN's static permittivity and its slope in the strain. Their dipoles take the band edge's own slope, in place of the program's estimated offset.", "known_error": "Against measurements, and as a share of their mean size, HSE06 missed the volumes of 12 dopants in Si, Ge, GaAs and diamond by 20% on average, the pressure shifts of 16 levels in Si, Ge, GaAs and InP by 19%, and the traceless dipoles of 6 defects in Si and diamond by 26%, with every clear sign right. Most of those levels' shifts are largely the band's own. No other host was checked, and so no oxide or nitride.", "definitions": "Strain and stress are positive in tension. The conventional cell's a lies along x and its b in the plane of x and y, and tensors are listed as xx, yy, zz, yz, xz and xy. The elastic dipole is minus the formation energy's slope in the strain, with the atoms' chemical potentials fixed. The relaxation volume is that energy's slope in the pressure, where 1 Å³ is 6.24 meV/GPa. It's the crystal's change of volume at a fixed number of sites. An atom's listed neighbours are only its nearest, and may leave out bonds that are over about a tenth longer. A charged defect's values depend on where its electrons go, and have the Fermi level tied to the valence band's top unless they name the conduction band. Where a strain splits either edge, dipoles and slopes take its mean, while the series takes the highest valence state and the lowest conduction one. Under biaxial strain the crystal is a film on the named plane with a free face, and under uniaxial stress a bar along the named direction with free sides, both by linear elasticity. Slopes are for the printed orientation under each equivalent plane or direction. The series takes at each sign the one that lowers the energy most, as if the defect could turn. Each charge is oriented and turned by itself, so the difference of two charges' printed slopes needn't be a level's. The values hold only for the printed form and its copies under the host's symmetry. Any form on an unlike site or along an unlike bond wasn't strained, though it can lie close in energy and have slopes of the other sign.", "notes": ["All the methods share a supercell and k-point that needn't have the host's symmetry. Where an unpaired electron has nearly equal orbitals to choose from, that can pick one or turn the dipole."], "host_crystal": {"space_group": "Ia-3", "a_b_c_Å": {"HSE06": [10.139, 10.139, 10.139], "DD-r²SCAN": [10.079, 10.079, 10.079], "r²SCAN": [10.157, 10.157, 10.157]}, "volume_per_atom_Å3": {"HSE06": 13.03, "DD-r²SCAN": 12.8, "r²SCAN": 13.1}, "bulk_modulus_GPa": {"HSE06": 171, "DD-r²SCAN": 186, "r²SCAN": 169}, "elastic_constants_in_HSE06_GPa": {"C11": 260, "C12": 127, "C44": 67}, "band_gap_eV": {"HSE06": 2.64, "DD-r²SCAN": 3.67, "r²SCAN": 1.67}, "gap_under_pressure_meV_per_GPa": {"HSE06": 37.1, "DD-r²SCAN": 35.6, "r²SCAN": 33.7}, "dipole_to_add_per_unit_charge_for_the_conduction_band_in_HSE06_eV": [6.3, 6.3, 6.3, 0.0, 0.0, 0.0]}, "states": [{"charge": 2, "net_spin_μB": 0, "structure_in_HSE06": {"point_group_within_0.1_Å": "1", "in_words": "One Zn has 4 O at 1.96 to 2.15 Å, and lies 0.40 Å from a site of In, which in the perfect crystal has 6 neighbours at a mean 2.19 Å. One Mo has 5 O at 1.78 to 1.97 Å and 1 O at 2.19 Å, and lies on a site of In, which in the perfect crystal has 6 neighbours at a mean 2.19 Å. The host's other largest moves are O by 0.41 Å, O by 0.37 Å, O by 0.36 Å and O by 0.33 Å.", "nearest_atoms_Å": ["Zn -1.19 -0.22 -1.41", "Mo 1.19 0.22 1.41", "O 0.42 -1.15 0.57", "O 2.41 0.74 0.12", "O 0.08 0.77 2.83", "O 2.10 -1.12 2.48", "O -2.54 1.01 -2.10", "O 0.06 1.55 0.49", "O -2.38 -1.22 -0.15", "O -0.19 -1.67 -2.40", "O 0.21 1.08 -2.42", "O 2.57 1.44 2.57"]}, "Bader_charges_and_volumes_in_HSE06": "Zn +1.36 e and 10.8 Å³; Mo +2.93 e and 8.8 Å³; the perfect host's In +1.97 e and 12.1 Å³; the perfect host's O -1.32 e and 13.6 Å³", "elastic_dipole_eV": {"HSE06": [-3.7, -5.7, -3.0, 1.2, 1.6, -0.2], "DD-r²SCAN": [-4.7, -6.7, -3.8, 1.1, 1.4, -0.3], "r²SCAN": [-4.4, -6.1, -3.3, 1.2, 1.5, -0.3]}, "relaxation_volume_Å3": {"HSE06": -3.9, "DD-r²SCAN": -4.4, "r²SCAN": -4.3}, "relaxation_volume_with_the_Fermi_level_at_the_conduction_band_Å3": {"HSE06": 8.0, "DD-r²SCAN": 7.0, "r²SCAN": 6.5}, "slopes_of_the_formation_energy": {"meV_per_%_of_biaxial_strain": {"(0 0 1)": {"HSE06": 65, "DD-r²SCAN": 76, "r²SCAN": 71}, "(0 1 0)": {"HSE06": 12, "DD-r²SCAN": 18, "r²SCAN": 16}, "(1 0 0)": {"HSE06": 50, "DD-r²SCAN": 57, "r²SCAN": 51}}, "meV_per_%_of_strain_under_uniaxial_stress": {"[1 1 0]": {"HSE06": 24, "DD-r²SCAN": 29, "r²SCAN": 27}, "[1 -1 0]": {"HSE06": 20, "DD-r²SCAN": 23, "r²SCAN": 21}, "[1 0 -1]": {"HSE06": 26, "DD-r²SCAN": 25, "r²SCAN": 25}, "[1 0 1]": {"HSE06": -18, "DD-r²SCAN": -13, "r²SCAN": -14}, "[0 1 -1]": {"HSE06": 33, "DD-r²SCAN": 34, "r²SCAN": 32}, "[0 1 1]": {"HSE06": 1, "DD-r²SCAN": 5, "r²SCAN": 2}}}}, {"charge": 1, "net_spin_μB": 1, "structure_in_HSE06": {"point_group_within_0.04_Å": "1", "in_words": "One Zn has 4 O at 1.96 to 2.15 Å, and lies 0.39 Å from a site of In, which in the perfect crystal has 6 neighbours at a mean 2.19 Å. One Mo has 1 O at 1.78 Å and 5 O at 1.94 to 2.13 Å, and lies on a site of In, which in the perfect crystal has 6 neighbours at a mean 2.19 Å. The host's other largest moves are O by 0.38 Å and O by 0.32 Å. The largest moments, in μB, are 0.82 on Mo.", "nearest_atoms_Å": ["Zn -1.16 -0.24 -1.39", "Mo 1.16 0.24 1.39", "O 0.49 -1.22 0.62", "O 0.05 1.52 0.46", "O -2.53 0.97 -2.08", "O 0.01 0.85 2.91", "O 2.47 0.86 0.01", "O -2.36 -1.25 -0.13", "O -0.18 -1.71 -2.37", "O 2.54 1.37 2.55", "O 2.18 -1.24 2.55", "O 0.21 1.03 -2.43"]}, "Bader_charges_and_volumes_in_HSE06": "Zn +1.36 e and 10.8 Å³; Mo +2.64 e and 10.0 Å³", "elastic_dipole_eV": {"HSE06": [-6.3, -6.8, -5.4, 0.4, 0.9, -0.8], "DD-r²SCAN": [-7.2, -7.6, -6.2, 0.3, 0.8, -1.0], "r²SCAN": [-6.8, -7.2, -5.7, 0.3, 0.9, -0.9]}, "relaxation_volume_Å3": {"HSE06": -5.8, "DD-r²SCAN": -6.0, "r²SCAN": -6.2}, "relaxation_volume_with_the_Fermi_level_at_the_conduction_band_Å3": {"HSE06": 0.2, "DD-r²SCAN": -0.3, "r²SCAN": -0.8}, "slopes_of_the_formation_energy": {"meV_per_%_of_biaxial_strain": {"(0 0 1)": {"HSE06": 78, "DD-r²SCAN": 85, "r²SCAN": 82}, "(0 1 0)": {"HSE06": 50, "DD-r²SCAN": 56, "r²SCAN": 53}, "(1 0 0)": {"HSE06": 61, "DD-r²SCAN": 66, "r²SCAN": 61}}, "meV_per_%_of_strain_under_uniaxial_stress": {"[1 1 0]": {"HSE06": 37, "DD-r²SCAN": 42, "r²SCAN": 40}, "[1 -1 0], [0 1 1]": {"HSE06": 16, "DD-r²SCAN": 18, "r²SCAN": 16}, "[1 0 -1]": {"HSE06": 28, "DD-r²SCAN": 29, "r²SCAN": 30}, "[1 0 1]": {"HSE06": 6, "DD-r²SCAN": 9, "r²SCAN": 7}, "[0 1 -1]": {"HSE06": 26, "DD-r²SCAN": 26, "r²SCAN": 25}}}}], "levels": [{"transition": "(+2/+1)", "above_the_valence_band_eV": {"HSE06": 1.96, "DD-r²SCAN": 2.25, "r²SCAN": 1.46}, "growth_of_its_distance_from_the_valence_band_meV_per_GPa": {"HSE06": -12, "DD-r²SCAN": -10, "r²SCAN": -12}, "growth_of_its_distance_from_the_conduction_band_meV_per_GPa": {"HSE06": 49, "DD-r²SCAN": 46, "r²SCAN": 45}}], "agreement_of_the_methods": "Each of the defect's volumes and slopes has 3 methods. Of the 22 that aren't close to zero, they differ on the sign of 1 (the volume of the charge +1 at the conduction band), and their range is a median 12% of the largest size. They agree on the order of the charges' volumes.", "series_in_HSE06": {"hydrostatic_pressure": {"volume_change_%": [-1.5, 0.0, 1.5], "pressure_GPa": [2.66, 0.0, -2.47], "band_gap_eV": [2.734, 2.637, 2.543], "charge_+2": {"change_in_formation_energy_meV": [-70, 0, 55], "the_same_at_the_conduction_band_meV": [123, 0, -134], "mean_distance_from_Zn_to_its_4_nearest_O_Å": [2.025, 2.034, 2.043], "mean_distance_from_Mo_to_its_5_nearest_O_Å": [1.882, 1.885, 1.887]}, "charge_+1": {"change_in_formation_energy_meV": [-100, 0, 86], "the_same_at_the_conduction_band_meV": [-4, 0, -9], "mean_distance_from_Zn_to_its_4_nearest_O_Å": [2.028, 2.034, 2.042], "mean_distance_from_Mo_to_its_2_nearest_O_Å": [1.863, 1.859, 1.855]}, "(+2/+1)_above_the_valence_band_eV": [1.932, 1.963, 1.993]}, "biaxial_strain_on_(0 0 1)_unless_another_is_named": {"strain_%": [-2.0, -1.0, 0.0, 1.0, 2.0], "stress_GPa": [-5.54, -2.7, 0.0, 2.56, 4.99], "volume_change_per_unit_strain": 1.02, "band_gap_eV": [2.72, 2.685, 2.637, 2.558, 2.467], "rise_of_the_valence_top_beyond_its_mean_slope_meV": [38, 15, 0, 13, 33], "charge_+2": {"plane": ["(0 0 1)", "(0 0 1)", null, "(0 1 0)", "(0 1 0)"], "change_in_formation_energy_meV": [-93, -44, 0, 26, 44], "the_same_at_the_conduction_band_meV": [72, 51, 0, -133, -297], "mean_distance_from_Zn_to_its_4_nearest_O_Å": [2.018, 2.025, 2.034, 2.037, 2.042], "mean_distance_from_Mo_to_its_5_nearest_O_Å": [1.881, 1.883, 1.885, 1.885, 1.885]}, "charge_+1": {"plane": ["(0 0 1)", "(0 0 1)", null, "(0 1 0)", "(0 1 0)"], "change_in_formation_energy_meV": [-147, -70, 0, 55, 101], "the_same_at_the_conduction_band_meV": [-65, -23, 0, -25, -70], "mean_distance_from_Zn_to_its_4_nearest_O_Å": [2.021, 2.027, 2.034, 2.037, 2.041], "mean_distance_from_Mo_to_its_2_nearest_O_Å": [1.863, 1.861, 1.859, 1.856, 1.853]}, "(+2/+1)_above_the_valence_band_eV": [1.909, 1.937, 1.963, 1.991, 2.019]}, "uniaxial_stress_along_[1 1 0]_unless_another_is_named": {"strain_%": [-1.0, 0.0, 1.0], "stress_GPa": [-1.81, 0.0, 1.74], "volume_change_per_unit_strain": 0.35, "band_gap_eV": [2.654, 2.637, 2.612], "rise_of_the_valence_top_beyond_its_mean_slope_meV": [5, 0, 3], "charge_+2": {"direction": ["[0 1 -1]", null, "[1 0 1]"], "change_in_formation_energy_meV": [-26, 0, -17], "the_same_at_the_conduction_band_meV": [7, 0, -68], "mean_distance_from_Zn_to_its_4_nearest_O_Å": [2.028, 2.034, 2.03], "mean_distance_from_Mo_to_its_5_nearest_O_Å": [1.882, 1.885, 1.883]}, "charge_+1": {"direction": ["[1 1 0]", null, "[1 0 1]"], "change_in_formation_energy_meV": [-35, 0, 6], "the_same_at_the_conduction_band_meV": [-19, 0, -20], "mean_distance_from_Zn_to_its_4_nearest_O_Å": [2.032, 2.034, 2.031], "mean_distance_from_Mo_to_its_2_nearest_O_Å": [1.861, 1.859, 1.86]}, "(+2/+1)_above_the_valence_band_eV": [1.954, 1.963, 1.985]}}, "run_times": ["HSE06 relaxation and search for lower states of the perfect supercell, in the DFT code (160 atoms): 33 s on one H200.", "HSE06 relaxation and search for lower states, in the DFT code, 2 runs (160 atoms): 35 to 50 s each on one H100.", "HSE06 relaxations and searches for lower states under strain of the perfect supercell, in the DFT code (160 atoms): 53 s on one H100.", "HSE06 relaxations and searches for lower states under strain of the perfect supercell, in the DFT code, 5 runs (160 atoms): 51 to 116 s each on one H200.", "HSE06 relaxations and searches for lower states under strain, in the DFT code, 2 runs (160 atoms): 233 to 312 s each on one H100.", "DD-r²SCAN relaxation and search for lower states of the perfect supercell, in the DFT code (160 atoms): 50 s on one H100.", "DD-r²SCAN relaxation and search for lower states, in the DFT code, 2 runs (160 atoms): 58 to 74 s each on one H100.", "r²SCAN relaxation and search for lower states of the perfect supercell, in the DFT code (160 atoms): 91 s on 16 vCPUs (AMD EPYC).", "r²SCAN relaxation and search for lower states, in the DFT code, 2 runs (160 atoms): 246 to 338 s each on 16 vCPUs (AMD EPYC 9755, Intel Xeon 6975P-C)."]}